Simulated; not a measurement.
{"series": "Paramagnetic pairs with O on a site of P in zinc-blende InP, at the charge +1", "what_changes": "its partner (a small v is a vacancy)", "about": "These values are gathered from the members' own records, and the series may have further members that aren't given here. A pair of members is compared in the methods that have both. The methods disagree on it if two put it in opposite orders, each by more than any stated margin, and it's otherwise too close to tell if one is within that margin. Signs are counted likewise. A percentage is null where the mean size is within the margin. Agreement between methods doesn't show that they're right.", "quantities": [{"quantity": "the principal hyperfine coupling of ¹¹⁵In, for the shell and along the axis where it's largest in HSE06, in MHz", "methods_and_checks": ["These are calculated by DFT in VASP, in HSE06, a dielectric-dependent PBE0, r²SCAN and PBEsol, all at HSE06's static structure, with no spin–orbit coupling. Even in the hybrids, a small isotropic part can be off by tens of per cent or more for that reason, as each record's tests on radicals show. Each cell has one k-point. For the same spin density a coupling goes as 1/S. Against measured couplings, HSE06's median error in size was 7% for nuclei other than transition-metal guests' own, which passed our check, and 39% for those, which missed it: d³ and d⁵ ions were too small, and the d⁷ and d⁸ ions of Co, Ni and Cu too large."], "members": [{"member": "Be_In, S = 1/2", "note": "never the lowest charge", "HSE06": 1329.0, "DD-PBE0": 1200.0, "r²SCAN": 1258.0, "PBEsol": 1069.0}, {"member": "H_i, S = 1/2", "note": "never the lowest charge", "HSE06": 1475.0, "DD-PBE0": 1287.0, "r²SCAN": 1445.0, "PBEsol": 1085.0}, {"member": "O_P, S = 1/2", "note": "never the lowest charge", "HSE06": 4520.0, "DD-PBE0": 4058.0, "r²SCAN": 4444.0, "PBEsol": 3499.0}, {"member": "S_P, S = 1/2", "note": "never the lowest charge", "HSE06": 2241.0, "DD-PBE0": 2041.0, "r²SCAN": 2244.0, "PBEsol": 1762.0}, {"member": "Se_P, S = 1/2", "note": "never the lowest charge", "HSE06": 1857.0, "DD-PBE0": 1708.0, "r²SCAN": 1877.0, "PBEsol": 1492.0}, {"member": "Si_In, S = 1/2", "note": "never the lowest charge", "HSE06": 1053.0, "DD-PBE0": 989.0, "r²SCAN": 1081.0, "PBEsol": 909.0}, {"member": "Sn_In, S = 1/2", "note": "never the lowest charge", "HSE06": 82.8, "DD-PBE0": 79.0, "r²SCAN": 78.1, "PBEsol": 77.9}], "agreement": {"margin": 1.0, "all methods": {"on_each_member's_sign": {"agree": 7, "disagree": 0}, "on_each_pair's_order": {"agree": 21, "disagree": 0}}, "DD-PBE0 against HSE06": {"on_each_member's_sign": {"agree": 7, "disagree": 0}, "on_each_pair's_order": {"agree": 21, "disagree": 0}, "mean_difference": -171.0, "mean_absolute_difference_as_percent_of_the_mean_size": 9.5, "mean_absolute_difference_in_changes_between_members_as_percent_of_their_mean_size": 10.5}, "r²SCAN against HSE06": {"on_each_member's_sign": {"agree": 7, "disagree": 0}, "on_each_pair's_order": {"agree": 21, "disagree": 0}, "mean_difference": -18.7, "mean_absolute_difference_as_percent_of_the_mean_size": 1.9, "mean_absolute_difference_in_changes_between_members_as_percent_of_their_mean_size": 3.2}, "PBEsol against HSE06": {"on_each_member's_sign": {"agree": 7, "disagree": 0}, "on_each_pair's_order": {"agree": 21, "disagree": 0}, "mean_difference": -381.0, "mean_absolute_difference_as_percent_of_the_mean_size": 21.2, "mean_absolute_difference_in_changes_between_members_as_percent_of_their_mean_size": 23.7}}}, {"quantity": "the principal hyperfine coupling of ³¹P, for the shell and along the axis where it's largest in HSE06, in MHz", "methods_and_checks": ["These are calculated by DFT in VASP, in HSE06, a dielectric-dependent PBE0, r²SCAN and PBEsol, all at HSE06's static structure, with no spin–orbit coupling. Even in the hybrids, a small isotropic part can be off by tens of per cent or more for that reason, as each record's tests on radicals show. Each cell has one k-point. For the same spin density a coupling goes as 1/S. Against measured couplings, HSE06's median error in size was 7% for nuclei other than transition-metal guests' own, which passed our check, and 39% for those, which missed it: d³ and d⁵ ions were too small, and the d⁷ and d⁸ ions of Co, Ni and Cu too large."], "members": [{"member": "Be_In, S = 1/2", "note": "never the lowest charge", "HSE06": 98.3, "DD-PBE0": 88.3, "r²SCAN": 104.0, "PBEsol": 78.9}, {"member": "H_i, S = 1/2", "note": "never the lowest charge", "HSE06": 98.2, "DD-PBE0": 88.1, "r²SCAN": 108.0, "PBEsol": 76.6}, {"member": "O_P, S = 1/2", "note": "never the lowest charge", "HSE06": 239.0, "DD-PBE0": 216.0, "r²SCAN": 238.0, "PBEsol": 194.0}, {"member": "S_P, S = 1/2", "note": "never the lowest charge", "HSE06": 145.0, "DD-PBE0": 133.0, "r²SCAN": 146.0, "PBEsol": 117.0}, {"member": "Se_P, S = 1/2", "note": "never the lowest charge", "HSE06": 127.0, "DD-PBE0": 117.0, "r²SCAN": 129.0}, {"member": "Si_In, S = 1/2", "note": "never the lowest charge", "DD-PBE0": 94.1, "r²SCAN": 111.0, "PBEsol": 84.7}, {"member": "Sn_In, S = 1/2", "note": "never the lowest charge", "HSE06": 134.0, "DD-PBE0": 126.0, "r²SCAN": 149.0, "PBEsol": 120.0}]}]}